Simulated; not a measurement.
{"formula": "La7Rh2Te2", "space_group": "Cm", "property": "Bader charges", "method": {"name": "r²SCAN, with Bader's analysis of the density", "program": "our DFT code", "known_error": "In our tests on over 100 crystals, our DFT code's and VASP's mean charges of an element differed by 0.01 e in the median, and by about 0.3 e at most, in perchlorates, where our DFT code's match a calculation with all the electrons."}, "notes": ["Sites are numbered by element in the order of the structure's list, and are given only where an element's atoms differ by 0.05 e or more.", "A Bader charge is not an oxidation state: in a salt it's usually smaller, and in an alloy it also counts how the atoms share the space.", "Our own script averages the atoms' charges, and gives any maximum of the density on a bond between two like atoms of a non-metal or metalloid to those atoms.", "Electrons between the atoms, as in an electride, count as an atom's unless the density has a maximum there.", "The values leave out spin–orbit coupling."], "caution": "The crystal's structure or ground state is in some doubt; see the notes after the results.", "structure": {"cell": {"a": 19.327, "b": 4.114, "c": 10.108, "beta": 119.71}, "sites": [["La", "2a", 0, 0, 0], ["La", "2a", 0.0286, 0, 0.6719], ["La", "2a", 0.2145, 0, 0.0656], ["La", "2a", 0.346, 0, 0.6049], ["La", "2a", 0.4755, 0, 0.3202], ["La", "2a", 0.6608, 0, 0.3224], ["La", "2a", 0.7007, 0, 0.7083], ["Rh", "2a", 0.1051, 0, 0.4708], ["Rh", "2a", 0.6045, 0, 0.8901], ["Te", "2a", 0.352, 0, 0.9428], ["Te", "2a", 0.844, 0, 0.3463]], "relaxed_in": "r²SCAN", "starting_structure": "a guess, made by putting other elements into another crystal's structure, and relaxing or resizing it with learned potentials"}, "values": {"mean_charges_e": {"La": 0.99, "Rh": -2.05, "Te": -1.42}, "charges_of_unlike_sites_e": {"La1": 0.98, "La2": 0.85, "La3": 1.2, "La4": 0.81, "La5": 1.22, "La6": 0.67, "La7": 1.2}, "mean_basin_volumes_Å3": {"La": 28.6, "Rh": 33.0, "Te": 41.2}}, "ground_state": {"method": "r²SCAN", "program": "our DFT code", "energy_above_hull_meV_per_atom": 53, "magnetic_order": "ferrimagnetic", "kind_of_order_is_decided_in_this_method": false}, "notes_on_the_results": {"notes": ["The remaining notes are on the crystal's structure and ground state.", "The crystal's relaxation began in space group Imm2 with 11 atoms in the primitive cell, and didn't keep that symmetry.", "DFT often gives a metal weak moments that the real one lacks, so this one's may not be real.", "Against the structure on which the magnetic orders were first compared, the lowest one's relaxation strains the crystal by up to 2.1% and shifts atoms by up to 0.56 Å."]}, "run_times": {"this_property": ["Our DFT code, r²SCAN single point with Bader charges, 2 runs (22 atoms, 288 k-points, spin-polarised): 24 to 31 min each on 16 vCPUs (AMD EPYC)."]}}